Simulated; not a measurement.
{"formula": "Cs5AuPoO2", "space_group": "P4/mmm", "property": "band gap", "method": {"name": "HSE06, without phonons or spin–orbit coupling, but for the values that name the coupling", "program": "dft", "known_error": "We have no test against measurement on compounds of Po or At, and in our tests on 56 of Tl, Pb or Bi, HSE06 without spin–orbit coupling missed the measured gap by 0.5 eV on average, and was usually too wide."}, "notes": ["The change that spin–orbit coupling makes to the gap is from HSE06 made self-consistent with it.", "In our tests on 16 gaps under 4 eV, HSE06 with the coupling was 0.2 eV narrower than measured on average, and it can be 1 eV narrower in an ionic crystal.", "The remaining notes are on the crystal's structure and ground state.", "Nearly all the compounds of Po from which the hull is built are copies of like elements' compounds, so a missing competing phase is likelier than usual."], "values": {"band_gap_eV": 2.12, "gap_type": "indirect", "valence_top_at": "Z", "conduction_bottom_at": "Γ", "least_direct_gap_eV": 2.15, "least_direct_gap_at": "Γ", "band_gap_with_spin_orbit_eV": 1.91, "gap_type_with_spin_orbit": "indirect, but nearly direct", "least_direct_gap_with_spin_orbit_eV": 1.93}, "structure": {"cell": {"a": 5.954, "c": 9.752}, "sites": [["Cs", "1a", 0, 0, 0], ["Cs", "4i", 0, 0.5, 0.2734], ["Au", "1b", 0, 0, 0.5], ["Po", "1c", 0.5, 0.5, 0], ["O", "2g", 0, 0, 0.2947]], "relaxed_in": "r²SCAN+rVV10", "starting_structure": "a guess, made by putting other elements into another crystal's structure, with its cell estimated from like compounds, by learned potentials and a fit to DFT's volumes"}, "ground_state": {"method": "r²SCAN+rVV10", "program": "dft", "energy_above_hull_meV_per_atom": 0, "band_gap_eV": 1.12, "band_gap_with_spin_orbit_eV": 1.04, "magnetic_order": "none"}, "notes_on_the_results": {"notes": ["The coupling changes the ground state's gap by at most a third, and on average narrows its direct gaps by under a third of the least one, so the bands are taken not to be inverted by it."]}, "run_times": {"this_property": ["HSE06 single point with band energies, 3 runs (9 atoms): from 7 s (18 k-points, bands at 5 k-points) to 49 s (75 k-points, bands at 4 k-points) on 16 vCPUs, summing to 92 s.", "HSE06+SOC single point (9 atoms, 32 k-points): 6.0 min on 16 vCPUs (Intel Xeon).", "Together these used 2.0 vCPU-hours."]}}